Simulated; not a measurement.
{"formula": "Ba3Ti4Nb4O21", "space_group": "C2/c", "property": "Bader charges", "method": {"name": "r²SCAN, with Bader's analysis of the density", "program": "our DFT code", "known_error": "In our tests on over 100 crystals, our DFT code's and VASP's mean charges of an element differed by 0.01 e in the median, and by about 0.3 e at most, in perchlorates, where our DFT code's match a calculation with all the electrons."}, "notes": ["Sites are numbered by element in the order of the structure's list, and are given only where an element's atoms differ by 0.05 e or more.", "A Bader charge is not an oxidation state: in a salt it's usually smaller, and in an alloy it also counts how the atoms share the space.", "Our own script averages the atoms' charges, and gives any maximum of the density on a bond between two like atoms of a non-metal or metalloid to those atoms.", "The remaining notes are on the crystal's structure and ground state.", "The gap in r²SCAN is typically 20 to 30% too narrow, by our tests."], "structure": {"cell": {"a": 15.638, "b": 9.089, "c": 11.765, "beta": 90.08}, "sites": [["Ba", "4e", 0, 0.0884, 0.25], ["Ba", "8f", 0.1995, 0.2961, 0.75], ["Ti", "8f", 0.002, 0.2564, 0.5951], ["Ti", "8f", 0.1231, 0.3811, 0.4089], ["Nb", "8f", 0.12, 0.3722, 0.0958], ["Nb", "8f", 0.1646, 0.0077, 0.4968], ["O", "4e", 0, 0.7092, 0.25], ["O", "8f", 0.0008, 0.2934, 0.4258], ["O", "8f", 0.083, 0.1034, 0.9045], ["O", "8f", 0.086, 0.1052, 0.6028], ["O", "8f", 0.1004, 0.3987, 0.9265], ["O", "8f", 0.1002, 0.4028, 0.252], ["O", "8f", 0.1017, 0.3977, 0.573], ["O", "8f", 0.1563, 0.175, 0.3979], ["O", "8f", 0.1567, 0.1725, 0.1061], ["O", "8f", 0.2392, 0.4268, 0.4015], ["O", "8f", 0.2413, 0.4259, 0.1005]], "relaxed_in": "r²SCAN", "starting_structure": "a guess, made by putting other elements into another crystal's structure, and relaxing or resizing it with learned potentials"}, "values": {"mean_charges_e": {"Ba": 1.67, "Ti": 2.35, "Nb": 2.88, "O": -1.24}, "charges_of_unlike_sites_e": {"O1": -1.16, "O2": -1.28, "O3": -1.23, "O4": -1.23, "O5": -1.28, "O6": -1.17, "O7": -1.28, "O8": -1.22, "O9": -1.24, "O10": -1.22, "O11": -1.25}, "mean_basin_volumes_Å3": {"Ba": 23.4, "Ti": 6.9, "Nb": 9.0, "O": 13.5}}, "ground_state": {"method": "r²SCAN", "program": "our DFT code", "energy_above_hull_meV_per_atom": 0, "magnetic_order": "none"}, "run_times": {"this_property": ["Our DFT code, r²SCAN single point with Bader charges (64 atoms, 48 k-points): 66 s on 16 vCPUs (Intel Xeon)."]}}